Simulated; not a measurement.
{"what": "One H atom of 25 eV hits a rearranged form of bare β-Si₃N₄(0001), along the normal, as an ion from a plasma would", "aimed_at": "point 1 of an evenly scattered sequence", "series": "Other records change one of the energy, the projectile, the angle, the aim and the surface.", "method": "Born–Oppenheimer dynamics on r²SCAN forces from plane-wave PAW DFT in VASP, at a cutoff of 400 eV, with the PAW files Si_GW, N_GW_new and H_GW, the Γ point, Gaussian smearing of 0.08 eV and no dipole correction. Our script moved the atoms by velocity Verlet, with a varying time step. The slab was relaxed in r²SCAN, to forces of 0.02 eV/Å, and starts at rest, with no thermal or zero-point motion. The H arrives as a neutral atom with 25 eV far from the surface, and stands for an ion that has been neutralised on its way in. It starts spin-polarised, and the total spin is free to change. The atoms at the slab's back are on weak springs, with friction and a mass of at least 16 daltons, so that they take up the shock as a deep solid would. Atoms over 4.9 Å to the side of the first contact have a weaker friction, which takes up what would have spread sideways, unless the projectile has touched them or they're off their sites. Spin-polarised states are tried as atoms come loose. They're also tried every 70 steps while a bond is broken. If a trial's state is lower, and the atom or group that gains the moment is loose, that gets the difference back as motion, having been pulled back by too high a state. Otherwise the difference is lost. Whatever comes clear of the slab is taken out of the cell, and its energy is corrected for the rest of its way by calculating it and the slab apart. The run ends 60 fs after the last atom had 1 eV or was on its way out, or at a limit of time or steps. It goes on for up to 510 fs after the hardest collision while a halogen, or a projectile heavier than He, is driven in and most of the energy is potential, since it may then rebound. If a bond has changed, an atom other than H is over 2 Å from its place, or the slab has gained or lost an atom, it's then relaxed with its back held, which is a sudden quench. Any fall to another spin state that VASP made by itself, between trials, counts in the total's error.", "surface": "The slab was cut from the bulk crystal, with five atomic planes. Its lowest layers are held at the bulk's places, and their cut bonds are capped with H. Its top was annealed with the learned potential PET-MAD-S 1.6, and r²SCAN+rVV10 then chose among several forms. This is the cleaved face, whose threefold Si and twofold N atoms have states in the gap. The crystal's own narrow channels run straight through the slab, to its held back. All that, and any count in its name, describes the surface as it was first made. A further search with nothing added, on learned potentials and then in DFT, found a rearranged form, which is the start here. Its energy against the first, in eV a cell, is -1.51 in r²SCAN+rVV10, -1.93 in RPBE and -1.71 in rev-vdW-DF2. Back bonds broken: 3 Si–N. New ones: 9 Si–N. Pairs of tetrahedra that share an edge, which may be unusually reactive: 9, against 0 at first. A real surface needn't have this form. The cell is Si₄₅N₆₀H₁₈, over 150 Å², and 7.5 Å thick. Here only 60 atoms count as its back, and the rest are free.", "known_errors": "This is one trajectory, and no yield or mean. The first collision changes smoothly with the aim and the energy, but what leaves and what damage stays can change wholly with a shift of a few tenths of an Å, as a real surface's vibrations would bring. The surface is undamaged, where one under a plasma is soon disordered. The electrons stay in their ground state, so an ion's neutralisation energy and any heating of the electrons are left out. Along the part of its path that lies no more than 1 Å outside the slab, Lindhard and Scharff's formula puts the projectile's loss to them at 4.1 eV (16% of its energy), which is only a rough guide for so slow an atom, and ignores the slab's gap, which should lessen it. The usual cells' sizes and frictions were tested with the learned potential NEP89 and a ZBL repulsion, on 780 impacts of Ar at 25 to 75 eV on 13 surfaces, against cells of about 800 to 1,500 atoms, which for the amorphous ones were wider but no deeper. The projectile's fate was the same in 97%, and the energy that it kept differed by a mean 0.4% of the impact's. Where either cell lost an atom off its top, both lost as many in about 70%. The counts of broken bonds differed by 28% of their mean. This sort of impact hasn't been checked against measurements.", "depths": "Depths count down from the host's top, which is the highest atom of its own elements in the slab at rest, outside any loose molecule, and are negative above that. Bonds are judged by distance.", "first_atoms_near_the_line_of_flight_in_r²SCAN": [{"atom": "N", "depth_Å": 0.78, "off_the_line_by_Å": 1.78, "bonded_to": "3 Si", "its_shortest_bond_Å": 1.73, "Bader_charge_e": -2.25}, {"atom": "Si", "depth_Å": 1.86, "off_the_line_by_Å": 0.46, "bonded_to": "4 N", "its_shortest_bond_Å": 1.73, "Bader_charge_e": 3.04}, {"atom": "N", "depth_Å": 1.71, "off_the_line_by_Å": 1.51, "bonded_to": "3 Si", "its_shortest_bond_Å": 1.77, "Bader_charge_e": -2.27}, {"atom": "N", "depth_Å": 1.88, "off_the_line_by_Å": 1.54, "bonded_to": "3 Si", "its_shortest_bond_Å": 1.77, "Bader_charge_e": -2.28}], "outcome_in_r²SCAN": "The H is reflected, and keeps 22.87 eV (91.5% of its energy). Nothing else leaves within 85 fs. No bond is left broken or new.", "the_trajectory_in_r²SCAN": {"fs": 85, "steps": 203, "the_projectile's_greatest_depth_Å": 1.46, "its_closest_approaches_Å": {"N": 1.05, "Si": 0.79}, "what_came_clear": [{"what": "H", "through": "the top", "clear_after_fs": 24, "kinetic_energy_far_away_eV": 22.87, "degrees_from_the_normal": 66, "turned_by_degrees": 114, "cost_of_the_rest_of_its_way_when_taken_out_eV": 0.05}], "greatest_kinetic_energy_of_one_of_the_slab's_atoms_eV": {"Si": {"in_the_trajectory": 1.4, "from_a_head-on_collision_of_two_free_atoms": 3.34}, "N": {"in_the_trajectory": 0.35, "from_a_head-on_collision_of_two_free_atoms": 6.26}}, "where_the_energy_is_at_the_end_eV": {"the_motion_of_all_that_left": 22.87, "the_motion_of_all_that_stayed": 0.82, "potential_energy": 0.66, "taken_up_by_friction": 0.46, "lost_in_changes_of_electronic_state": 0.0, "lost_by_the_total's_error": 0.19}, "some_steps": {"columns": ["fs", "the projectile's depth, Å", "its kinetic energy, eV", "its nearest atom, Å", "the slab's kinetic energy, eV", "the potential energy, eV"], "rows": [[0.1, -1.46, 25.06, "N 2.86", 0.0, -0.06], [1.0, -0.83, 25.09, "N 2.40", 0.0, -0.09], [1.9, -0.2, 24.98, "N 2.03", 0.0, 0.02], [2.9, 0.43, 24.21, "Si 1.50", 0.0, 0.78], [3.8, 1.05, 16.27, "Si 0.94", 0.03, 8.66], [4.4, 1.3, 8.26, "Si 0.79", 0.28, 16.57], [5.2, 1.43, 15.53, "Si 0.99", 1.15, 8.22], [6.2, 1.46, 20.88, "N 1.40", 1.46, 2.6], [10.2, 1.2, 20.93, "N 1.41", 1.22, 2.76], [15.2, 0.39, 21.98, "Si 1.65", 0.86, 2.02], [20.0, -0.81, 22.86, "N 1.82", 0.76, 1.19], [23.8, -1.83, 22.92, "N 3.02", 0.71, 1.16], [65.4, null, null, null, 0.87, 0.77]]}}, "the_hardest_collision": {"about": "The step with the greatest force on the projectile, before anything had left. Its potential energy counts from the slab at rest and the projectile far away, and is a single point in each method on r²SCAN's structures.", "fs": 4.4, "depth_Å": 1.3, "nearest_atom": "Si", "distance_Å": 0.79, "r²SCAN_force_eV_per_Å": 67.4, "the_projectile's_kinetic_energy_eV": 8.26, "potential_energy_eV": {"r²SCAN": 16.57, "r²SCAN+rVV10": 16.55, "PBEsol": 16.39, "RPBE": 16.75, "HSE06": 16.81}, "the_methods'_spread": "0.42 eV, which is 2% of the impact's energy"}, "starting_structure": {"about": "36 atoms at and beneath the first contact, relaxed in r²SCAN. All places are in Cartesian Å, with x and y from the aim, and z from the host's top. The line of flight crosses x = y = 0 at z = 1.99.", "cell": [[-6.579, 11.395, 0.0], [-13.158, 0.0, 0.0], [0.0, 0.0, 21.5]], "r²SCAN_gap_on_these_k-points_eV": 3.24, "atoms": ["N 0.45 -3.38 -0.46", "N 2.87 1.80 -0.53", "N -3.71 -2.00 -0.53", "Si -1.06 3.11 -0.61", "Si 2.79 0.11 -0.66", "N 0.05 1.78 -0.78", "Si 1.53 2.92 -0.90", "N -1.05 -1.08 -1.71", "Si -0.14 0.44 -1.86", "N 1.54 -0.16 -1.88", "Si -2.77 -1.41 -1.93", "Si 3.81 2.39 -1.93", "Si -0.09 -2.56 -1.94", "N -3.85 -0.08 -1.99", "N 2.73 3.72 -1.99", "N -1.28 -3.78 -2.19", "N -1.28 3.81 -2.19", "N -0.73 1.16 -3.36", "Si 2.56 -2.91 -3.39", "Si -4.02 0.89 -3.39", "N 0.87 -2.59 -3.40", "N 3.31 1.48 -3.40", "N -3.27 -2.32 -3.40", "N 3.35 -1.38 -3.42", "N -3.23 2.42 -3.42", "Si 2.35 0.03 -3.44", "Si -1.55 2.71 -3.44", "Si -0.40 0.30 -4.86", "N 1.32 0.12 -4.86", "N -1.08 -1.29 -4.86", "Si -0.04 -2.67 -4.86", "Si -2.79 -1.50 -4.86", "N -3.49 0.09 -4.86", "N -1.06 3.53 -4.86", "N -0.85 1.14 -6.31", "Si 2.27 0.09 -6.31"]}, "run_times": ["r²SCAN relaxation in VASP (123 atoms): 603 s on 32 vCPUs (Intel Xeon).", "single points of a free atom or molecule in VASP, in several spin states (r²SCAN) (1 atoms): 30 s on 16 vCPUs (AMD EPYC).", "a leg of a r²SCAN trajectory in VASP, 2 runs (124 atoms): 6,594 to 7,305 s each on 32 vCPUs (AMD EPYC, Intel Xeon).", "single points in VASP (r²SCAN, r²SCAN+rVV10, PBEsol, RPBE), 2 runs (123 to 124 atoms): 284 to 350 s each on 32 vCPUs (AMD EPYC, Intel Xeon).", "single points of a free atom or molecule in VASP, in several spin states (r²SCAN, r²SCAN+rVV10, PBEsol, RPBE) (1 atoms): 65 s on 16 vCPUs (AMD EPYC).", "r²SCAN single point in VASP, with Bader's charges by critic2 (123 atoms): 191 s on 32 vCPUs (Intel Xeon).", "single points in VASP (r²SCAN, HSE06), 2 runs (123 to 124 atoms): 520 to 1,420 s each on 32 vCPUs (AMD EPYC).", "single points of a free atom or molecule in VASP, in several spin states (r²SCAN, HSE06) (1 atoms): 119 s on 16 vCPUs (AMD EPYC)."]}